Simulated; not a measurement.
{"material": "P6₃/mmc Ti(10-10) on P4/nmm LaSF(001)", "family": "metals on semiconductors and insulators", "design": {"substrate": "LaSF", "film": "Ti", "fit": 1}, "method": "One abrupt interface between two stoichiometric slabs in vacuum, at 0 K, with the film strained to the substrate. Indices are on the axes of each space group's standard setting. Each crystal was relaxed beforehand in r²SCAN+rVV10 in VASP. The learned potential PET-MAD ranked its faces and endings, and with D3 chose the arrangement, and but for magnetic metals and some other magnets set the film's thinning and inner displacements and each slab's far face, which DFT holds as they are. r²SCAN+rVV10 in our DFT code (PAW, 480 eV, dipole correction) relaxed up to 6 Å on each side of the interface, and the same atoms of each slab alone, for up to three pairs of endings. The values are those of the pair with the highest work of separation less the cost of its two cuts, which is the potential's less what the bare slabs gain in DFT. Band edges are those of the unstrained bulk crystals in HSE06, plus any spin–orbit shift from r²SCAN in VASP, lined up by the atoms' potentials in each slab's middle, and followed to the interface along any field there.", "check_against_measurements": {"summary": "The barriers were compared with published measurements on 249 pairs, whatever face was measured and with a pair's two barriers related by its measured gap, and were 0.45 eV off for electrons and 0.53 for holes (root mean square), with the largest misses on wide gaps. Their differences between two substrates under one metal beat predicting none, though for electrons only narrowly without the gaps of over 5 eV, but those between two metals on one substrate didn't: they were 0.44 eV off against 0.38, though 70% of those measured at 0.2 eV or more had the right sign. The works were compared with those of 62 pairs, mostly from liquid drops on ceramics or glass and then raised by 28% (the median by which the solid metals' calculated surface energies exceed their liquids' measured surface tensions), and were 0.76 J/m² too high on average, most of all on nitrides, SiC and diamond, and their differences were worse than predicting none (1.04 against 0.54 J/m²). The dipole is unchecked. Where two metals' barriers were calculated to differ by 0.65 eV or more, the measured difference was typically a third of that, so a ranking of metals is the calculation's, and may not hold in real contacts. The 25 electron barriers that were calculated at 0.6 eV or less, with 1.5 eV or more for holes, were 0.5 eV too low on average. About a fifth of the library was added after this comparison: most of its magnets, ordered alloys and semimetals, every crystal of over 24 atoms, and those with Pr, Nd or a noble gas. Eleven electron barriers with those metals, seven of them Cr's, were then 0.77 eV off, or 0.43 without Cr on BN, which was 2.2 eV too low. Three more were stopped unfinished.", "properties": {"electron barrier": {"bar": "missed, with an error in a change of substrate of 0.63 eV, against a bar of 0.40 and 1.31 for predicting no change", "least_change_taken_as_resolved": "0.65 eV"}, "hole barrier": {"bar": "missed, with an error in a change of substrate of 0.80 eV, against a bar of 0.40 and 1.71 for predicting no change", "least_change_taken_as_resolved": "0.8 eV"}}, "failed": {"a barrier's change between two metals on one substrate": "an error of 0.44 eV, against a bar of 0.40 and 0.38 for predicting no change", "work of separation": "an error in a change of 1.04 J/m², against a bar of 0.45 and 0.54 for predicting no change"}}, "known_limit": "Against measurements of liquid metals on crystals with a gap, this method's works of separation did worse than predicting no change. They are those of ideal, clean faces, and can be many times the measured ones, above all on diamond, SiC and nitrides.", "warnings": ["Nothing tests how far the two crystals would react in time, or whether this interface could be grown. Other faces, endings or oxygen contents can give very different values."], "caution": "Some of these results are doubtful; see the notes after them.", "substrate": {"formula": "LaSF", "space_group": "P4/nmm", "lattice_lengths_A": [4.039, 4.039, 6.932], "face": "(001)", "cells_in_the_ending": 1, "outer_planes_before_relaxing": "S, La at 0.8 Å, F₂ at 2.4 Å", "on_the_relaxed_bare_face": "each element's outermost atom lies at a depth of 0.0 Å for S, 0.9 Å for La and 2.5 Å for F", "hse06_gap_eV": 2.35, "r2scan_rvv10_gap_without_spin_orbit_coupling_eV": 1.82, "spin_orbit_coupling_included": true, "bare_ionisation_energy_eV": 7.01, "bare_electron_affinity_eV": 4.66}, "film": {"formula": "Ti", "space_group": "P6_3/mmc", "lattice_lengths_A": [2.93, 2.93, 4.638], "face": "(10-10)", "cells_in_the_ending": 1, "outer_planes_before_relaxing": "Ti, Ti at 0.8 Å, Ti at 2.5 Å", "note": "The lattice lengths are the unstrained crystal's, and the bare levels the strained film's.", "bare_work_function_eV": 3.98}, "fit": "6 cells of Ti(10-10) on 5 of LaSF(001), with [0001] along [120], in 81.6 Å² and 150 atoms; the film is strained by +2.7% and −2.6% in the plane and −0.6% along its normal", "values": {"electron_barrier_eV": -0.33, "hole_barrier_eV": 2.69, "work_of_separation_J_per_m2": 2.24, "shortest_distance_across_A": 2.36, "interface_dipole_eV": -0.34}, "standard_errors": {"electron_barrier_eV": 0.33, "hole_barrier_eV": 0.33, "interface_dipole_eV": 0.33}, "definitions": {"electron_barrier_eV": "The substrate's conduction edge less the Fermi level.", "hole_barrier_eV": "The Fermi level less the substrate's valence edge.", "work_of_separation_J_per_m2": "The energy to part the interface into two relaxed slabs, with the film still strained.", "shortest_distance_across_A": "The shortest distance between an atom of the substrate and one of the film.", "interface_dipole_eV": "How far joining raises the film's levels against the substrate's, from where a common vacuum level puts them.", "standard_errors": "Rough allowances for tied endings, a field in a slab, charge in r²SCAN's bands or a semimetal's gap on the k-mesh. They aren't statistical, and leave out the method's own error."}, "search": ["the learned potential PET-MAD, with D3's dispersion, relaxed 32 placings, and has a work of separation of 2.37 J/m² for this one", "LaSF ends, before relaxing and in one cell of its face, in S, La at 0.8 Å, F₂ at 2.4 Å", "Ti ends, before relaxing and in one cell of its face, in Ti, Ti at 0.8 Å, Ti at 2.5 Å"], "other_endings": [], "bonding": "shortest distance across 2.36 Å (Ti–S, the film's atom first); contacts within 1.17 times their covalent radii and 0.7 Å of both atoms' shortest: Ti–S 19.6 per nm² at 2.36–2.69 Å, Ti–La 3.7 per nm² at 3.20–3.52 Å", "structure": {"cell_A": [[4.039, 8.077, 0.0], [-8.077, 4.039, 0.0], [0.0, 0.0, 44.8]], "symbols": "S La F F La S S La F F La S S La F F La S S La F F La S S La F F La S S La F F La S S La F F La S S La F F La S S La F F La S S La F F La S S La F F La S S La F F La S S La F F La S S La F F La S S La F F La S Ti Ti Ti Ti Ti Ti Ti Ti Ti Ti Ti Ti Ti Ti Ti Ti Ti Ti Ti Ti Ti Ti Ti Ti Ti Ti Ti Ti Ti Ti Ti Ti Ti Ti Ti Ti Ti Ti Ti Ti Ti Ti Ti Ti Ti Ti Ti Ti Ti Ti Ti Ti Ti Ti Ti Ti Ti Ti Ti Ti", "substrate_atoms": 90, "positions_from_the_learned_potential_A": [[-2.02, 4.04, 6.77], [-4.03, 6.05, 7.67], [-4.03, 4.03, 9.29], [-2.02, 6.05, 9.28], [-2.02, 4.04, 10.89], [-4.04, 6.06, 11.71], [-2.02, 4.04, 13.82], [-4.04, 6.06, 14.64], [-4.04, 4.04, 16.23], [-2.02, 6.06, 16.23], [-2.02, 4.04, 17.82], [-4.04, 6.06, 18.65], [-2.02, 4.04, 20.75], [-4.07, 6.05, 21.52], [-4.12, 4.03, 23.28], [-2.05, 6.01, 23.21], [-2.15, 4.03, 24.71], [-4.28, 6.26, 25.78], [-2.02, 8.08, 6.77], [-4.03, 10.09, 7.67], [-4.03, 8.07, 9.29], [-2.02, 10.09, 9.28], [-2.02, 8.08, 10.89], [-4.04, 10.1, 11.71], [-2.02, 8.08, 13.82], [-4.04, 10.1, 14.64], [-4.04, 8.08, 16.23], [-2.02, 10.1, 16.23], [-2.02, 8.08, 17.82], [-4.04, 10.1, 18.65], [-2.02, 8.08, 20.75], [-4.0, 10.1, 21.51], [-4.04, 8.07, 23.17], [-1.95, 10.07, 23.23], [-1.95, 7.98, 24.65], [-3.76, 9.85, 25.75], [-6.06, 4.04, 6.77], [0.0, 2.01, 7.67], [-4.03, 12.11, 9.29], [-6.06, 6.05, 9.28], [-6.06, 4.04, 10.89], [-0.0, 2.02, 11.71], [-6.06, 4.04, 13.82], [-0.0, 2.02, 14.64], [0.0, 0.0, 16.23], [-6.06, 6.06, 16.23], [-6.06, 4.04, 17.82], [-0.0, 2.02, 18.65], [-6.06, 4.04, 20.75], [0.0, 2.02, 21.52], [-8.0, 4.04, 23.27], [-6.1, 6.08, 23.23], [-6.07, 4.04, 24.92], [-0.06, 2.27, 25.77], [-6.06, 8.08, 6.77], [0.0, 6.05, 7.67], [0.01, 4.03, 9.29], [2.02, 6.05, 9.28], [-6.06, 8.08, 10.89], [0.0, 6.06, 11.71], [2.02, 4.04, 13.82], [0.0, 6.06, 14.64], [-0.0, 4.04, 16.23], [2.02, 6.06, 16.23], [2.02, 4.04, 17.82], [0.0, 6.06, 18.65], [2.02, 4.04, 20.75], [0.0, 6.05, 21.47], [-0.06, 4.13, 23.23], [2.06, 6.1, 23.22], [1.98, 4.13, 24.65], [-0.04, 6.04, 26.13], [2.02, 8.08, 6.77], [0.0, 10.09, 7.67], [0.01, 8.07, 9.29], [-2.02, 2.02, 9.28], [2.02, 8.08, 10.89], [0.0, 10.1, 11.71], [2.02, 8.08, 13.82], [0.0, 10.1, 14.64], [-0.0, 8.08, 16.23], [-2.02, 2.02, 16.23], [2.02, 8.08, 17.82], [0.0, 10.1, 18.65], [2.02, 8.08, 20.75], [-0.0, 10.09, 21.51], [0.07, 7.98, 23.22], [-2.02, 2.03, 23.21], [2.14, 8.1, 24.69], [0.07, 9.85, 25.82], [-4.07, 8.05, 38.03], [-6.42, 6.7, 37.27], [-5.41, 8.72, 35.63], [0.31, 3.34, 34.88], [-4.06, 8.04, 33.14], [-6.41, 6.7, 32.37], [-5.52, 8.81, 30.65], [0.34, 3.19, 29.85], [-4.04, 8.05, 27.61], [-6.28, 6.5, 27.45], [-6.08, 4.01, 38.03], [-4.4, 10.74, 37.27], [-7.43, 4.68, 35.63], [2.33, 7.37, 34.88], [-6.08, 4.0, 33.14], [-4.39, 10.73, 32.37], [-7.37, 4.62, 30.68], [2.26, 7.52, 29.92], [-6.19, 4.07, 28.47], [-4.51, 10.86, 27.74], [-1.37, 6.7, 38.03], [-3.73, 5.36, 37.27], [-2.71, 7.37, 35.63], [-5.07, 6.03, 34.88], [-1.36, 6.69, 33.14], [-3.72, 5.35, 32.37], [-2.61, 7.29, 30.67], [-4.97, 6.26, 29.87], [-1.54, 6.84, 28.14], [-3.7, 5.14, 27.79], [-3.39, 2.66, 38.03], [-1.71, 9.4, 37.27], [-4.73, 3.33, 35.63], [-3.05, 10.07, 34.88], [-3.38, 2.66, 33.14], [-1.7, 9.39, 32.37], [-4.72, 3.39, 30.55], [-3.14, 9.84, 29.87], [-3.18, 2.59, 28.05], [-1.77, 9.67, 27.49], [1.32, 5.36, 38.03], [-1.03, 4.01, 37.27], [-0.02, 6.03, 35.63], [-2.38, 4.68, 34.88], [1.33, 5.35, 33.14], [-1.03, 4.0, 32.37], [0.0, 6.03, 30.45], [-2.24, 4.61, 29.93], [1.48, 5.21, 28.15], [-0.87, 4.05, 27.53], [-0.7, 1.32, 38.03], [0.98, 8.05, 37.27], [-2.04, 1.99, 35.63], [-0.36, 8.72, 34.88], [-0.69, 1.31, 33.14], [0.99, 8.04, 32.37], [-2.07, 2.01, 30.69], [-0.41, 8.8, 29.88], [-0.76, 1.29, 27.92], [0.83, 8.0, 27.53]], "relaxed_positions_A": [[-2.02, 4.04, 6.77], [-4.03, 6.05, 7.67], [-4.03, 4.03, 9.29], [-2.02, 6.05, 9.28], [-2.02, 4.04, 10.89], [-4.04, 6.06, 11.71], [-2.02, 4.04, 13.82], [-4.04, 6.06, 14.64], [-4.04, 4.04, 16.23], [-2.02, 6.06, 16.23], [-2.02, 4.04, 17.82], [-4.04, 6.06, 18.65], [-2.02, 4.04, 20.75], [-4.08, 6.06, 21.53], [-4.12, 4.04, 23.28], [-2.07, 6.01, 23.2], [-2.13, 4.03, 24.66], [-4.34, 6.31, 25.76], [-2.02, 8.08, 6.77], [-4.03, 10.09, 7.67], [-4.03, 8.07, 9.29], [-2.02, 10.09, 9.28], [-2.02, 8.08, 10.89], [-4.04, 10.1, 11.71], [-2.02, 8.08, 13.82], [-4.04, 10.1, 14.64], [-4.04, 8.08, 16.23], [-2.02, 10.1, 16.23], [-2.02, 8.08, 17.82], [-4.04, 10.1, 18.65], [-2.02, 8.08, 20.75], [-4.0, 10.09, 21.53], [-4.04, 8.08, 23.15], [-1.95, 10.07, 23.21], [-1.95, 7.97, 24.66], [-3.74, 9.84, 25.76], [-6.06, 4.04, 6.77], [0.0, 2.01, 7.67], [-4.03, 12.11, 9.29], [-6.06, 6.05, 9.28], [-6.06, 4.04, 10.89], [0.0, 2.02, 11.71], [-6.06, 4.04, 13.82], [0.0, 2.02, 14.64], [0.0, 0.0, 16.23], [-6.06, 6.06, 16.23], [-6.06, 4.04, 17.82], [0.0, 2.02, 18.65], [-6.06, 4.04, 20.75], [0.01, 2.02, 21.52], [-7.99, 4.03, 23.28], [-6.13, 6.08, 23.21], [-6.06, 4.03, 24.95], [-0.05, 2.29, 25.78], [-6.06, 8.08, 6.77], [0.0, 6.05, 7.67], [0.01, 4.03, 9.29], [2.02, 6.05, 9.28], [-6.06, 8.08, 10.89], [0.0, 6.06, 11.71], [2.02, 4.04, 13.82], [0.0, 6.06, 14.64], [0.0, 4.04, 16.23], [2.02, 6.06, 16.23], [2.02, 4.04, 17.82], [0.0, 6.06, 18.65], [2.02, 4.04, 20.75], [-0.0, 6.06, 21.47], [-0.05, 4.14, 23.2], [2.07, 6.11, 23.21], [1.95, 4.15, 24.66], [-0.01, 6.05, 26.13], [2.02, 8.08, 6.77], [0.0, 10.09, 7.67], [0.01, 8.07, 9.29], [-2.02, 2.02, 9.28], [2.02, 8.08, 10.89], [0.0, 10.1, 11.71], [2.02, 8.08, 13.82], [0.0, 10.1, 14.64], [0.0, 8.08, 16.23], [-2.02, 2.02, 16.23], [2.02, 8.08, 17.82], [0.0, 10.1, 18.65], [2.02, 8.08, 20.75], [-0.01, 10.09, 21.52], [0.05, 7.97, 23.2], [-2.02, 2.02, 23.19], [2.13, 8.09, 24.66], [0.05, 9.82, 25.78], [-4.06, 8.08, 38.11], [-6.41, 6.73, 37.36], [-5.4, 8.75, 35.71], [0.32, 3.36, 34.97], [-4.05, 8.07, 33.23], [-6.4, 6.72, 32.46], [-5.48, 8.81, 30.7], [0.36, 3.24, 29.91], [-4.04, 8.07, 27.66], [-6.34, 6.53, 27.54], [-6.08, 4.04, 38.11], [-4.39, 10.77, 37.36], [-7.42, 4.71, 35.71], [2.34, 7.4, 34.97], [-6.07, 4.03, 33.23], [-4.38, 10.76, 32.46], [-7.38, 4.66, 30.69], [2.3, 7.51, 29.97], [-6.07, 4.03, 28.47], [-4.44, 10.89, 27.75], [-1.36, 6.73, 38.11], [-3.72, 5.38, 37.36], [-2.71, 7.4, 35.71], [-5.06, 6.06, 34.97], [-1.36, 6.72, 33.23], [-3.71, 5.38, 32.46], [-2.61, 7.33, 30.7], [-4.96, 6.23, 29.91], [-1.51, 6.82, 28.17], [-3.66, 5.24, 27.75], [-3.38, 2.69, 38.11], [-1.7, 9.42, 37.36], [-4.72, 3.36, 35.71], [-3.04, 10.09, 34.97], [-3.37, 2.68, 33.23], [-1.69, 9.42, 32.46], [-4.75, 3.39, 30.68], [-3.13, 9.91, 29.9], [-3.2, 2.64, 27.97], [-1.74, 9.61, 27.54], [1.33, 5.38, 38.11], [-1.03, 4.04, 37.36], [-0.01, 6.05, 35.71], [-2.37, 4.71, 34.97], [1.34, 5.38, 33.23], [-1.02, 4.03, 32.46], [-0.01, 6.05, 30.56], [-2.32, 4.6, 29.98], [1.5, 5.28, 28.17], [-0.88, 4.04, 27.61], [-0.69, 1.35, 38.11], [0.99, 8.08, 37.36], [-2.03, 2.02, 35.71], [-0.35, 8.75, 34.97], [-0.68, 1.34, 33.23], [1.0, 8.07, 32.46], [-2.03, 2.02, 30.7], [-0.37, 8.85, 29.91], [-0.83, 1.37, 27.95], [0.87, 8.05, 27.6]], "largest_force_eV_per_A": 0.031}, "notes_on_the_results": {"warnings": ["The Fermi level has reached r²SCAN's own conduction band, whose carriers hold it back, so the barriers are less sure. The edges are read just behind the relaxed atoms.", "A negative barrier's size isn't reliable, since the edges were corrected after the charge had settled, and the k-mesh misses the band's extremum. It means that there is little or no barrier, and that the other is about the gap."]}, "run_times": ["structure search with the learned potential PET-MAD and D3 (150 atoms): 247 s on 16 vCPUs (AMD EPYC).", "r²SCAN+rVV10 potentials and edges of a bulk crystal in our DFT code (6 atoms): 9 s on 16 vCPUs (Intel Xeon).", "HSE06 band edges of a bulk crystal in our DFT code (6 atoms): 19 s on 16 vCPUs (Intel Xeon).", "r²SCAN+rVV10 relaxation of a slab in our DFT code, 3 runs (60 to 150 atoms): 94 to 1,080 s each on 16 vCPUs (AMD EPYC, Intel Xeon).", "r²SCAN+rVV10 single point of a slab in our DFT code, 3 runs (60 to 150 atoms): 93 to 507 s each on 16 vCPUs (AMD EPYC, Intel Xeon)."]}